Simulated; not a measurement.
{"series": "The ideal strength of WC-type crystals in tension along [1 0 -1 0]", "what_changes": "the crystal", "about": "These values are gathered from the members' own records, and the series may have further members that aren't given here. A pair of members is compared in the methods that have both. The methods disagree on it if two put it in opposite orders, each by more than any stated margin, and it's otherwise too close to tell if one is within that margin. Signs are counted likewise. A percentage is null where the mean size is within the margin. Agreement between methods doesn't show that they're right.", "quantities": [{"quantity": "the peak stress, in GPa", "methods_and_checks": ["The ideal strength is the first peak of the true stress against the engineering strain, along a path that keeps the cell's periodicity and the symmetry that the load leaves. It is an upper bound for a crystal with no defects, and real ones usually fail far below it. Each functional followed its own path in VASP 6.6.1 (a patched build). On the cases calculated so far, the main method missed its check against published measurements, most of them taken from abstracts or at second hand: the limit in tension should be at least the strength of the best whiskers, nanowires and sheets, and was 2.4 times that at the median of 31 axes. But it was over 10% below in 5, mostly fcc metals along [1 1 0], whose measurements are themselves doubtful. Over all, the order was right in 84% of the pairs whose measurements differ by over 30%."], "members": [{"member": "WC-type MoP", "r2SCAN": 32.8, "PBEsol": 31.3, "RPBE": 28.5}, {"member": "WC-type TaN", "r2SCAN": 66.9, "PBEsol": 67.1, "RPBE": 58.0}, {"member": "WC-type WC", "r2SCAN": 78.3, "PBEsol": 79.3, "RPBE": 70.7}], "agreement": {"margin": 0.2, "all methods": {"on_each_member's_sign": {"agree": 3, "disagree": 0}, "on_each_pair's_order": {"agree": 3, "disagree": 0}}, "PBEsol against r2SCAN": {"on_each_member's_sign": {"agree": 3, "disagree": 0}, "on_each_pair's_order": {"agree": 3, "disagree": 0}, "mean_difference": -0.1, "mean_absolute_difference_as_percent_of_the_mean_size": 1.5, "mean_absolute_difference_in_changes_between_members_as_percent_of_their_mean_size": 5.5}, "RPBE against r2SCAN": {"on_each_member's_sign": {"agree": 3, "disagree": 0}, "on_each_pair's_order": {"agree": 3, "disagree": 0}, "mean_difference": -6.93, "mean_absolute_difference_as_percent_of_the_mean_size": 11.7, "mean_absolute_difference_in_changes_between_members_as_percent_of_their_mean_size": 10.1}}}, {"quantity": "the strain at the peak, in per cent", "methods_and_checks": ["The ideal strength is the first peak of the true stress against the engineering strain, along a path that keeps the cell's periodicity and the symmetry that the load leaves. It is an upper bound for a crystal with no defects, and real ones usually fail far below it. Each functional followed its own path in VASP 6.6.1 (a patched build). On the cases calculated so far, the main method missed its check against published measurements, most of them taken from abstracts or at second hand: the limit in tension should be at least the strength of the best whiskers, nanowires and sheets, and was 2.4 times that at the median of 31 axes. But it was over 10% below in 5, mostly fcc metals along [1 1 0], whose measurements are themselves doubtful. Over all, the order was right in 84% of the pairs whose measurements differ by over 30%."], "members": [{"member": "WC-type MoP", "r2SCAN": 18.4, "PBEsol": 18.4, "RPBE": 18.6}, {"member": "WC-type TaN", "r2SCAN": 20.0, "PBEsol": 20.0, "RPBE": 18.8}, {"member": "WC-type WC", "r2SCAN": 22.5, "PBEsol": 22.5, "RPBE": 22.5}], "agreement": {"margin": 2.0, "all methods": {"on_each_member's_sign": {"agree": 3, "disagree": 0}, "on_each_pair's_order": {"agree": 2, "disagree": 0, "too_close_to_tell": 1}}, "PBEsol against r2SCAN": {"on_each_member's_sign": {"agree": 3, "disagree": 0}, "on_each_pair's_order": {"agree": 2, "disagree": 0, "too_close_to_tell": 1}, "mean_difference": 0.0, "mean_absolute_difference_as_percent_of_the_mean_size": 0.0, "mean_absolute_difference_in_changes_between_members_as_percent_of_their_mean_size": 0.0}, "RPBE against r2SCAN": {"on_each_member's_sign": {"agree": 3, "disagree": 0}, "on_each_pair's_order": {"agree": 2, "disagree": 0, "too_close_to_tell": 1}, "mean_difference": -0.333, "mean_absolute_difference_as_percent_of_the_mean_size": 2.3, "mean_absolute_difference_in_changes_between_members_as_percent_of_their_mean_size": 34.1}}}]}